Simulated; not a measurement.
{"series": "Wet etching by HO₂⁻, keeping its O–O bond, with 3 further water molecules: Si–OSiH₃, with OSiH₃ or CH₃ on the centre", "what_changes": "the number of CH₃ groups on the centre", "about": "These values are gathered from the members' own records, and the series may have further members that aren't given here. A pair of members is compared in the methods that have both. The methods disagree on it if two put it in opposite orders, each by more than any stated margin, and it's otherwise too close to tell if one is within that margin. Signs are counted likewise. A percentage is null where the mean size is within the margin. Agreement between methods doesn't show that they're right.", "quantities": [{"quantity": "the free-energy barrier at 25 °C, in kJ/mol, as the largest rise from the separate reactants, their complex or an intermediate", "methods_and_checks": ["Each cluster is a free molecule, whose name gives the bond that breaks after a dash, or as atoms 1 and 2 of its SMILES, and one step's rate isn't a film's etch rate. The functionals' values are def2-TZVPD single points by PySCF 2.15.1, in SMD water unless another continuum is named, on B3LYP-D4's structures, which a learned potential proposed, and with B3LYP-D4's vibrations. Any CCSD(T) is Psi4 1.11's DLPNO, with MP2's correction to the basis limit and ωB97M-V's solvation. The separate reactants are the cluster alone, and the etchant with its waters, each at 1 mol/L but for water, which is pure. Every method's barrier is along the path whose top is the lowest found by ωB97M-V, though it may start from a minimum beside that path, and every method's highest free energy is on that same path, which needn't be the lowest by the other methods. These calculations missed their check against measurements. ωB97M-V's barriers are 13 kJ/mol (17%) off on average for molecules in water, and order 49 of 53 clearly different pairs rightly, but its differences are about as far off as the measured ones are large. Against films' etch rates it's 27 kJ/mol (30%) off for Si, Ge and their compounds, and 44 (54%) too low for metals' oxides. It orders only 24 of 35 clear pairs of films rightly, and wrongly makes nitride faster than silica in dilute HF, and Ge slower than Si in H₂O₂."], "members": [{"member": "Si(OSiH₃)₃–OSiH₃", "note": "Associative.", "ωB97M-V": 69.9, "PBE0-D3(BJ)": 72.8, "r²SCAN-D4": 64.2, "LC-ωPBE-D3(BJ)": 77.7, "ωB97M-V in C-PCM": 64.8}, {"member": "Si(OSiH₃)₂(CH₃)–OSiH₃", "note": "Associative.", "ωB97M-V": 71.0, "PBE0-D3(BJ)": 73.8, "r²SCAN-D4": 66.1, "LC-ωPBE-D3(BJ)": 78.9, "ωB97M-V in C-PCM": 64.4}, {"member": "Si(CH₃)₃–OSiH₃", "note": "Associative.", "ωB97M-V": 72.6, "PBE0-D3(BJ)": 81.3, "r²SCAN-D4": 74.5, "LC-ωPBE-D3(BJ)": 83.4, "ωB97M-V in C-PCM": 74.1}], "agreement": {"margin": 4.0, "all methods": {"on_each_member's_sign": {"agree": 3, "disagree": 0}, "on_each_pair's_order": {"agree": 0, "disagree": 0, "too_close_to_tell": 3}}, "PBE0-D3(BJ) against ωB97M-V": {"on_each_member's_sign": {"agree": 3, "disagree": 0}, "on_each_pair's_order": {"agree": 0, "disagree": 0, "too_close_to_tell": 3}, "mean_difference": 4.8, "mean_absolute_difference_as_percent_of_the_mean_size": 6.7, "mean_absolute_difference_in_changes_between_members_as_percent_of_their_mean_size": null}, "r²SCAN-D4 against ωB97M-V": {"on_each_member's_sign": {"agree": 3, "disagree": 0}, "on_each_pair's_order": {"agree": 0, "disagree": 0, "too_close_to_tell": 3}, "mean_difference": -2.9, "mean_absolute_difference_as_percent_of_the_mean_size": 5.9, "mean_absolute_difference_in_changes_between_members_as_percent_of_their_mean_size": null}, "LC-ωPBE-D3(BJ) against ωB97M-V": {"on_each_member's_sign": {"agree": 3, "disagree": 0}, "on_each_pair's_order": {"agree": 0, "disagree": 0, "too_close_to_tell": 3}, "mean_difference": 8.83, "mean_absolute_difference_as_percent_of_the_mean_size": 12.4, "mean_absolute_difference_in_changes_between_members_as_percent_of_their_mean_size": null}, "ωB97M-V in C-PCM against ωB97M-V": {"on_each_member's_sign": {"agree": 3, "disagree": 0}, "on_each_pair's_order": {"agree": 0, "disagree": 0, "too_close_to_tell": 3}, "mean_difference": -3.4, "mean_absolute_difference_as_percent_of_the_mean_size": 6.2, "mean_absolute_difference_in_changes_between_members_as_percent_of_their_mean_size": null}}}, {"quantity": "the path's highest free energy above the separate reactants at 25 °C, in kJ/mol", "methods_and_checks": ["Each cluster is a free molecule, whose name gives the bond that breaks after a dash, or as atoms 1 and 2 of its SMILES, and one step's rate isn't a film's etch rate. The functionals' values are def2-TZVPD single points by PySCF 2.15.1, in SMD water unless another continuum is named, on B3LYP-D4's structures, which a learned potential proposed, and with B3LYP-D4's vibrations. Any CCSD(T) is Psi4 1.11's DLPNO, with MP2's correction to the basis limit and ωB97M-V's solvation. The separate reactants are the cluster alone, and the etchant with its waters, each at 1 mol/L but for water, which is pure. Every method's barrier is along the path whose top is the lowest found by ωB97M-V, though it may start from a minimum beside that path, and every method's highest free energy is on that same path, which needn't be the lowest by the other methods. These calculations missed their check against measurements. ωB97M-V's barriers are 13 kJ/mol (17%) off on average for molecules in water, and order 49 of 53 clearly different pairs rightly, but its differences are about as far off as the measured ones are large. Against films' etch rates it's 27 kJ/mol (30%) off for Si, Ge and their compounds, and 44 (54%) too low for metals' oxides. It orders only 24 of 35 clear pairs of films rightly, and wrongly makes nitride faster than silica in dilute HF, and Ge slower than Si in H₂O₂."], "members": [{"member": "Si(OSiH₃)₃–OSiH₃", "ωB97M-V": 69.9, "PBE0-D3(BJ)": 72.8, "r²SCAN-D4": 64.2, "LC-ωPBE-D3(BJ)": 77.7, "ωB97M-V in C-PCM": 64.8}, {"member": "Si(OSiH₃)₂(CH₃)–OSiH₃", "ωB97M-V": 71.0, "PBE0-D3(BJ)": 73.8, "r²SCAN-D4": 66.1, "LC-ωPBE-D3(BJ)": 78.9, "ωB97M-V in C-PCM": 64.4}, {"member": "Si(CH₃)₃–OSiH₃", "ωB97M-V": 72.6, "PBE0-D3(BJ)": 81.3, "r²SCAN-D4": 74.5, "LC-ωPBE-D3(BJ)": 83.4, "ωB97M-V in C-PCM": 74.1}], "agreement": {"margin": 4.0, "all methods": {"on_each_member's_sign": {"agree": 3, "disagree": 0}, "on_each_pair's_order": {"agree": 0, "disagree": 0, "too_close_to_tell": 3}}, "PBE0-D3(BJ) against ωB97M-V": {"on_each_member's_sign": {"agree": 3, "disagree": 0}, "on_each_pair's_order": {"agree": 0, "disagree": 0, "too_close_to_tell": 3}, "mean_difference": 4.8, "mean_absolute_difference_as_percent_of_the_mean_size": 6.7, "mean_absolute_difference_in_changes_between_members_as_percent_of_their_mean_size": null}, "r²SCAN-D4 against ωB97M-V": {"on_each_member's_sign": {"agree": 3, "disagree": 0}, "on_each_pair's_order": {"agree": 0, "disagree": 0, "too_close_to_tell": 3}, "mean_difference": -2.9, "mean_absolute_difference_as_percent_of_the_mean_size": 5.9, "mean_absolute_difference_in_changes_between_members_as_percent_of_their_mean_size": null}, "LC-ωPBE-D3(BJ) against ωB97M-V": {"on_each_member's_sign": {"agree": 3, "disagree": 0}, "on_each_pair's_order": {"agree": 0, "disagree": 0, "too_close_to_tell": 3}, "mean_difference": 8.83, "mean_absolute_difference_as_percent_of_the_mean_size": 12.4, "mean_absolute_difference_in_changes_between_members_as_percent_of_their_mean_size": null}, "ωB97M-V in C-PCM against ωB97M-V": {"on_each_member's_sign": {"agree": 3, "disagree": 0}, "on_each_pair's_order": {"agree": 0, "disagree": 0, "too_close_to_tell": 3}, "mean_difference": -3.4, "mean_absolute_difference_as_percent_of_the_mean_size": 6.2, "mean_absolute_difference_in_changes_between_members_as_percent_of_their_mean_size": null}}}]}